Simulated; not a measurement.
{"formula": "Th6OsCl15", "space_group": "Im-3m", "property": "magnetic ground state among collinear orders", "method": {"name": "r²SCAN+rVV10", "program": "dft", "known_error": "On oxides and halides that come out as metals without a U in our tests, it told rightly whether a magnet has a net moment or is an antiferromagnet in 25 of 44, and gave moments to 32 of 38 that have no magnetic order. Its competing phases and elements may have used any of our builds. Put on one zero, their energies agreed within 0.13 meV per atom in nine of ten, but about one magnetic run in fifty ended in another state."}, "notes": ["The moments are spins alone, and a site's is that within a sphere whose radius is about 0.4 of its atom's shortest bond.", "The values with spin–orbit coupling rest on a further run, with no atom moved and the spins started along c. All the others leave it out.", "Without a U, r²SCAN+rVV10 can turn an insulating oxide or halide with moments into a metal.", "r²SCAN+rVV10 can give a metal moments that are too large, or that the real one lacks, and can choose the wrong order."], "caution": "Some of these results are doubtful; see the notes after them.", "values": {"magnetic_order": "ferromagnetic", "kind_of_order_is_decided_in_this_method": false, "net_moment_μB_per_formula_unit": 1.0, "magnetisation_T": 0.017, "site_moments_μB": {"Th": 0.05, "Os": -0.03}, "spin_polarisation_at_fermi_level_percent": -99, "whole_band_gap_of_the_insulating_spin_eV": 1.03, "with_spin_orbit": {"net_spin_moment_μB_per_formula_unit": 0.98}, "without_it_on_the_same_k_points": {"net_spin_moment_μB_per_formula_unit": 1.0}, "list_of_orders": [{"order": "parallel spins", "energy_meV_per_magnetic_atom": 0}, {"order": "no moments", "energy_meV_per_magnetic_atom": 4.6}]}, "structure": {"cell": {"a": 11.201}, "sites": [["Th", "12e", 0.2493, 0, 0], ["Os", "2a", 0, 0, 0], ["Cl", "6b", 0, 0.5, 0.5], ["Cl", "24h", 0, 0.2502, 0.2502]], "relaxed_in": "r²SCAN+rVV10", "starting_structure": "a guess, made by putting other elements into another crystal's structure, and relaxing or resizing it with learned potentials"}, "ground_state": {"method": "r²SCAN+rVV10", "program": "dft", "energy_above_hull_meV_per_atom": 1}, "notes_on_the_results": {"notes": ["By their coarse meshes of k-points, the list's energies can be several meV off.", "The polarisation is averaged over about 0.1 eV, and is negative since it favours the minority spin.", "The magnetic order is undecided, since a rougher run with opposed spins, which are slight within the atomic spheres, ended near or below parallel spins and wasn't followed up. The values are for the lowest of the other states. The pairs that Cl bridges at over 140° are Th–Cl–Th at 5.62 Å (180°), all parallel.", "No state is clearly lower than this one, of those found from eight collinear starts. The list's distances and energies, per Th or Os atom, are from rougher runs with fewer k-points, on the structure relaxed from parallel spins. With the full k-points, and relaxed only where that promised a gain, the best other state lies 5.6 meV per Th or Os atom higher. One rougher run, whose opposed spins are slight within the atomic spheres, ended level with parallel spins, and isn't counted among the other states. So parallel spins may lead by less or not at all.", "The ground state's Fermi level lies about 0.1 eV below a gap of about 0.7 eV, with 1 hole between them for every 22 atoms. It is a half-metal, with its gap in the majority spin."]}}